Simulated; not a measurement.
{"material": "Cmcm NiB(110) on R-3m KHoS₂(10-14)", "family": "metals on semiconductors and insulators", "design": {"substrate": "KHoS2", "film": "NiB", "fit": 1}, "method": "One abrupt interface between two stoichiometric slabs in vacuum, at 0 K, with the film strained to the substrate. Indices are on the axes of each space group's standard setting. Each crystal was relaxed beforehand in r²SCAN+rVV10 in VASP. The learned potential PET-MAD ranked its faces and endings, and with D3 chose the arrangement, and but for magnetic metals and some other magnets set the film's thinning and inner displacements and each slab's far face, which DFT holds as they are. r²SCAN+rVV10 in our DFT code (PAW, 480 eV, dipole correction) relaxed up to 6 Å on each side of the interface, and the same atoms of each slab alone, for up to three pairs of endings. The values are those of the pair with the highest work of separation less the cost of its two cuts, which is the potential's less what the bare slabs gain in DFT. Band edges are those of the unstrained bulk crystals in HSE06, plus any spin–orbit shift from r²SCAN in VASP, lined up by the atoms' potentials in each slab's middle, and followed to the interface along any field there.", "check_against_measurements": {"summary": "The barriers were compared with published measurements on 249 pairs, whatever face was measured and with a pair's two barriers related by its measured gap, and were 0.45 eV off for electrons and 0.53 for holes (root mean square), with the largest misses on wide gaps. Their differences between two substrates under one metal beat predicting none, though for electrons only narrowly without the gaps of over 5 eV, but those between two metals on one substrate didn't: they were 0.44 eV off against 0.38, though 70% of those measured at 0.2 eV or more had the right sign. The works were compared with those of 62 pairs, mostly from liquid drops on ceramics or glass and then raised by 28% (the median by which the solid metals' calculated surface energies exceed their liquids' measured surface tensions), and were 0.76 J/m² too high on average, most of all on nitrides, SiC and diamond, and their differences were worse than predicting none (1.04 against 0.54 J/m²). The dipole is unchecked. Where two metals' barriers were calculated to differ by 0.65 eV or more, the measured difference was typically a third of that, so a ranking of metals is the calculation's, and may not hold in real contacts. The 25 electron barriers that were calculated at 0.6 eV or less, with 1.5 eV or more for holes, were 0.5 eV too low on average. About a fifth of the library was added after this comparison: most of its magnets, ordered alloys and semimetals, every crystal of over 24 atoms, and those with Pr, Nd or a noble gas. Eleven electron barriers with those metals, seven of them Cr's, were then 0.77 eV off, or 0.43 without Cr on BN, which was 2.2 eV too low. Three more were stopped unfinished.", "properties": {"electron barrier": {"bar": "missed, with an error in a change of substrate of 0.63 eV, against a bar of 0.40 and 1.31 for predicting no change", "least_change_taken_as_resolved": "0.65 eV"}, "hole barrier": {"bar": "missed, with an error in a change of substrate of 0.80 eV, against a bar of 0.40 and 1.71 for predicting no change", "least_change_taken_as_resolved": "0.8 eV"}}, "failed": {"a barrier's change between two metals on one substrate": "an error of 0.44 eV, against a bar of 0.40 and 0.38 for predicting no change", "work of separation": "an error in a change of 1.04 J/m², against a bar of 0.45 and 0.54 for predicting no change"}}, "known_limit": "Against measurements of liquid metals on crystals with a gap, this method's works of separation did worse than predicting no change. They are those of ideal, clean faces, and can be many times the measured ones, above all on diamond, SiC and nitrides. Where our DFT code holds a lanthanide's 4f shell in the core, it uses pslibrary's PAW files with an added f projector. That projector was set by agreement with VASP, so a repeat in VASP isn't wholly independent.", "warnings": ["The 4f electrons of Ho are held in the core, as for a trivalent atom, by pslibrary's PAW files with an added f projector that was set by agreement with VASP.", "Nothing tests how far the two crystals would react in time, or whether this interface could be grown. Other faces, endings or oxygen contents can give very different values."], "substrate": {"formula": "KHoS2", "space_group": "R-3m", "lattice_lengths_A": [4.0, 4.0, 21.816], "face": "(10-14)", "cells_in_the_ending": 1, "outer_planes_before_relaxing": "KHoS, S at 0.4 Å, KHoS at 3.0 Å", "on_the_relaxed_bare_face": "each element's outermost atom lies at a depth of 0.0 Å for K, 0.0 Å for S and 0.4 Å for Ho", "hse06_gap_eV": 3.18, "r2scan_rvv10_gap_without_spin_orbit_coupling_eV": 2.65, "spin_orbit_coupling_included": true, "bare_ionisation_energy_eV": 5.36, "bare_electron_affinity_eV": 2.18}, "film": {"formula": "NiB", "space_group": "Cmcm", "lattice_lengths_A": [2.908, 7.304, 2.959], "face": "(110)", "cells_in_the_ending": 1, "outer_planes_before_relaxing": "Ni, B at 0.8 Å, B at 1.1 Å, Ni at 1.9 Å", "on_the_relaxed_bare_face": "each element's outermost atom lies at a depth of 0.0 Å for Ni and 0.5 Å for B", "note": "The lattice lengths are the unstrained crystal's, and the bare levels the strained film's.", "bare_work_function_eV": 4.78}, "fit": "3 cells of NiB(110) on 1 of KHoS₂(10-14), with [1-10] along [1-210], in 34.5 Å² and 76 atoms; the film is strained by +1.8% and −3.0% in the plane and +0.8% along its normal", "values": {"electron_barrier_eV": 1.27, "hole_barrier_eV": 1.91, "work_of_separation_J_per_m2": 1.72, "shortest_distance_across_A": 2.26, "interface_dipole_eV": 1.32}, "standard_errors": {}, "definitions": {"electron_barrier_eV": "The substrate's conduction edge less the Fermi level.", "hole_barrier_eV": "The Fermi level less the substrate's valence edge.", "work_of_separation_J_per_m2": "The energy to part the interface into two relaxed slabs, with the film still strained.", "shortest_distance_across_A": "The shortest distance between an atom of the substrate and one of the film.", "interface_dipole_eV": "How far joining raises the film's levels against the substrate's, from where a common vacuum level puts them."}, "search": ["the learned potential PET-MAD, with D3's dispersion, relaxed 32 placings, and has a work of separation of 1.79 J/m² for this one", "KHoS₂ ends, before relaxing and in one cell of its face, in KHoS, S at 0.4 Å, KHoS at 3.0 Å", "NiB ends, before relaxing and in one cell of its face, in Ni, B at 0.8 Å, B at 1.1 Å, Ni at 1.9 Å", "the potential has no spin, and was given Y in place of Ho"], "other_endings": [], "bonding": "shortest distance across 2.26 Å (Ni–S, the film's atom first); contacts within 1.17 times their covalent radii and 0.7 Å of both atoms' shortest: Ni–S 8.7 per nm² at 2.26–2.45 Å, B–Ho 5.8 per nm² at 2.75–2.99 Å, Ni–Ho 2.9 per nm² at 2.89 Å, B–K 5.8 per nm² at 3.02–3.20 Å, Ni–K 2.9 per nm² at 3.11 Å", "structure": {"cell_A": [[4.0, 0.0, 0.0], [0.0, 8.615, 0.0], [0.0, 0.0, 43.2]], "symbols": "S K Ho S S K Ho S S K Ho S S K Ho S S K Ho S S K Ho S S K Ho S Ni B B Ni Ni B B Ni Ni B B Ni Ni B B Ni Ni B B Ni Ni B B Ni Ni B B Ni Ni B B Ni Ni B B Ni Ni B B Ni Ni B B Ni Ni B B Ni", "substrate_atoms": 28, "positions_from_the_learned_potential_A": [[2.0, 8.48, 6.85], [0.01, 6.0, 6.85], [0.0, 1.61, 7.24], [2.0, 3.52, 7.2], [0.0, 1.72, 9.88], [2.0, 7.89, 9.95], [2.0, 3.64, 9.95], [4.0, 5.49, 10.13], [2.0, 3.63, 12.73], [4.0, 1.19, 12.92], [4.0, 5.49, 12.92], [2.0, 7.36, 13.1], [4.0, 5.49, 15.66], [2.0, 3.04, 15.84], [2.0, 7.35, 15.84], [4.0, 0.6, 16.02], [2.0, 7.34, 18.58], [4.0, 4.9, 18.76], [4.0, 0.59, 18.76], [2.0, 2.46, 18.95], [0.0, 0.57, 21.5], [2.0, 6.73, 21.74], [2.0, 2.46, 21.69], [4.0, 4.32, 21.97], [2.0, 2.34, 24.39], [3.98, 0.01, 24.51], [3.99, 4.18, 24.79], [2.02, 6.18, 24.92], [3.63, 3.53, 36.35], [1.66, 3.53, 35.92], [0.68, 4.96, 35.6], [2.6, 4.96, 34.69], [0.64, 3.53, 33.9], [2.67, 3.53, 33.16], [1.7, 4.97, 32.78], [3.75, 4.96, 32.01], [1.75, 3.52, 31.22], [3.79, 3.51, 30.45], [2.83, 4.95, 30.09], [0.86, 4.94, 29.34], [2.86, 3.5, 28.51], [0.82, 3.53, 27.63], [3.86, 4.99, 27.42], [1.89, 5.02, 26.86], [3.63, 0.65, 36.35], [1.66, 0.66, 35.92], [0.68, 2.09, 35.6], [2.6, 2.09, 34.69], [0.64, 0.66, 33.9], [2.67, 0.66, 33.16], [1.7, 2.1, 32.78], [3.75, 2.09, 32.01], [1.74, 0.67, 31.22], [3.78, 0.67, 30.44], [2.82, 2.09, 30.04], [0.86, 2.08, 29.28], [2.87, 0.68, 28.44], [0.86, 0.65, 27.58], [3.87, 2.09, 27.27], [1.89, 2.14, 26.65], [3.63, 6.4, 36.35], [1.66, 6.4, 35.92], [0.68, 7.84, 35.6], [2.6, 7.84, 34.69], [0.64, 6.4, 33.9], [2.67, 6.4, 33.16], [1.7, 7.84, 32.78], [3.75, 7.83, 32.01], [1.75, 6.4, 31.23], [3.79, 6.4, 30.48], [2.83, 7.86, 30.08], [0.86, 7.88, 29.34], [2.86, 6.41, 28.63], [0.8, 6.41, 27.82], [3.85, 7.82, 27.39], [1.87, 7.74, 26.83]], "relaxed_positions_A": [[2.0, 8.48, 6.85], [0.01, 6.0, 6.85], [0.0, 1.61, 7.24], [2.0, 3.52, 7.2], [0.0, 1.72, 9.88], [2.0, 7.89, 9.95], [2.0, 3.64, 9.95], [4.0, 5.49, 10.13], [2.0, 3.63, 12.73], [4.0, 1.19, 12.92], [4.0, 5.49, 12.92], [2.0, 7.36, 13.1], [4.0, 5.49, 15.66], [2.0, 3.04, 15.84], [2.0, 7.35, 15.84], [4.0, 0.6, 16.02], [2.0, 7.34, 18.58], [4.0, 4.9, 18.76], [4.0, 0.59, 18.76], [2.0, 2.46, 18.95], [0.01, 0.6, 21.47], [2.01, 6.74, 21.73], [2.01, 2.48, 21.67], [4.01, 4.32, 21.96], [2.04, 2.36, 24.37], [3.99, 0.03, 24.48], [4.01, 4.16, 24.78], [2.05, 6.16, 24.89], [3.65, 3.53, 36.37], [1.68, 3.53, 35.93], [0.7, 4.96, 35.61], [2.62, 4.96, 34.71], [0.66, 3.53, 33.91], [2.69, 3.53, 33.17], [1.72, 4.97, 32.79], [3.77, 4.96, 32.03], [1.75, 3.51, 31.23], [3.78, 3.51, 30.44], [2.83, 4.94, 30.09], [0.86, 4.93, 29.34], [2.85, 3.5, 28.48], [0.8, 3.52, 27.59], [3.83, 4.98, 27.4], [1.86, 5.02, 26.83], [3.65, 0.65, 36.37], [1.68, 0.66, 35.93], [0.7, 2.09, 35.61], [2.62, 2.09, 34.71], [0.66, 0.66, 33.91], [2.69, 0.66, 33.17], [1.72, 2.1, 32.79], [3.77, 2.08, 32.03], [1.75, 0.67, 31.23], [3.78, 0.67, 30.43], [2.81, 2.08, 30.05], [0.85, 2.08, 29.28], [2.85, 0.68, 28.41], [0.83, 0.64, 27.51], [3.85, 2.09, 27.25], [1.85, 2.14, 26.61], [3.65, 6.4, 36.37], [1.68, 6.4, 35.93], [0.7, 7.83, 35.61], [2.62, 7.84, 34.71], [0.66, 6.4, 33.91], [2.69, 6.4, 33.17], [1.72, 7.84, 32.79], [3.77, 7.83, 32.03], [1.75, 6.4, 31.22], [3.8, 6.4, 30.48], [2.83, 7.86, 30.08], [0.86, 7.87, 29.34], [2.85, 6.41, 28.61], [0.79, 6.41, 27.78], [3.83, 7.81, 27.37], [1.86, 7.71, 26.78]], "largest_force_eV_per_A": 0.015}, "run_times": ["structure search with the learned potential PET-MAD and D3 (76 atoms): 104 s on 16 vCPUs (Intel Xeon).", "r²SCAN+rVV10 potentials and edges of a bulk crystal in our DFT code (4 atoms): 6 s on 16 vCPUs (AMD EPYC).", "HSE06 band edges of a bulk crystal in our DFT code (4 atoms): 18 s on 16 vCPUs (AMD EPYC).", "r²SCAN+rVV10 relaxation of a slab in our DFT code, 3 runs (28 to 76 atoms): 36 to 102 s each on 16 vCPUs (AMD EPYC, Intel Xeon).", "r²SCAN+rVV10 single point of a slab in our DFT code, 3 runs (28 to 76 atoms): 19 to 119 s each on 16 vCPUs (AMD EPYC)."]}